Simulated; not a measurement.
{"property": "ideal tensile strength", "host": "TaSi2", "host_structure": "C40", "load": "tension along [2 -1 -1 0]", "series": ["Ideal strengths of C40 TaSi2", "The ideal strength of C40 crystals in tension along [2 -1 -1 0]"], "definition": "The crystal is stretched along [2 -1 -1 0], which is z, with its atoms and the other five stresses relaxed. The x axis is along [0 0 0 1]. The ideal strength is the first peak of the true stress against the engineering strain, along a path that keeps the cell's periodicity and the symmetry that the load leaves. It is an upper bound for a crystal with no defects, and real ones usually fail far below it.", "method": "r²SCAN, PBEsol and RPBE each relaxed the crystal and followed its own path, in VASP 6.6.1 (a patched build), in a cell of 9 atoms with 972 k-points and Methfessel–Paxton smearing of 0.2 eV. All values are from plane waves to 600 eV and the PAW datasets Ta_sv_GW and Si. Stresses were corrected for the basis's Pulay stress. An optimiser of ours relaxed whatever the load's symmetry leaves free, until what was left should change the stress by about 1% or 0.02 GPa, though a point, even the peak, can be some 6% high where the crystal is about to give way. The highest point was then nudged, within that symmetry, and relaxed again more tightly. A fall of under 2% or 0.12 GPa isn't counted as a peak. The peak is the highest calculated point, so its strain can be off by half a step, and its stress can be about 2% low. The runs had no spin, and at the highest stress a start from parallel moments found no lower state. r²SCAN's path was tested near its highest stress, and further back if it was unstable there. The test took the phonons by finite displacements (Phonopy), at the 2 wavevectors of a supercell of 18 atoms with 192 k-points, and long waves in every direction from the elastic constants under that stress. It misses instabilities at other wavevectors, and any that has healed by that strain. Wavevectors are in the conventional cell's reciprocal vectors. There is no spin–orbit coupling, zero-point motion or temperature.", "known_errors": "On the cases calculated so far, the main method missed its check against published measurements, most of them taken from abstracts or at second hand: the limit in tension should be at least the strength of the best whiskers, nanowires and sheets, and was 2.4 times that at the median of 31 axes. But it was over 10% below in 5, mostly fcc metals along [1 1 0], whose measurements are themselves doubtful. Over all, the order was right in 84% of the pairs whose measurements differ by over 30%. In a sample of cases, a finer k-mesh with less smearing moved most peaks by under 1%, but several metals' by up to 7%. Where a curve pauses, the mesh can also decide whether that pause counts as the first peak, and so change the value severalfold. Single points in a second code, our DFT code, on the same structures gave most peak stresses within 2%, and all over 1 GPa within 6%. A metal's first slope is less certain than its peak. ", "peak_stress_GPa": {"r2SCAN": 29.7, "PBEsol": 30.3, "RPBE": 26.6}, "agreement": "The methods span 3.7 GPa, or 13% of their mean size.", "strain_at_the_peak_percent": {"r2SCAN": 17.5, "PBEsol": 17.5, "RPBE": 17.5}, "how_the_path_ends": {"r2SCAN, PBEsol and RPBE": "The stress passes through a smooth peak."}, "earlier_instability": "In r²SCAN no tested phonon or long wave is clearly unstable at a strain of 15.0%, where the stress is 98% of its highest.", "peak_stress_over_modulus_under_this_load_r2SCAN": 0.083, "unstrained_crystal": {"space_group": "P6_222 (180)", "conventional_cell_to_which_the_indices_refer": {"r2SCAN": {"a_ang": 4.777, "c_ang": 6.555, "gamma": 120.0}, "PBEsol": {"a_ang": 4.762, "c_ang": 6.559, "gamma": 120.0}, "RPBE": {"a_ang": 4.826, "c_ang": 6.623, "gamma": 120.0}}, "modulus_under_this_load_from_the_elastic_constants_r2SCAN_GPa": 356, "the_same_from_a_parabola_through_the_path's_first_three_points_r2SCAN_GPa": 356, "structure_r2SCAN": {"cell_ang": [[0.0, 0.0, 4.777], [0.0, -4.137, -2.389], [6.555, 0.0, 0.0]], "atoms_ang": ["Ta 3.278 0.000 2.389", "Ta 1.093 -2.069 -1.194", "Ta 5.463 -2.069 1.194", "Si 3.278 -1.310 0.000", "Si 1.093 -3.483 1.255", "Si 5.463 -3.483 -1.255", "Si 3.278 -2.828 2.389", "Si 1.093 -0.655 1.134", "Si 5.463 -0.655 3.643"]}}, "path_r2SCAN": {"columns": ["strain_percent", "stress_GPa", "energy_meV_per_atom", "volume_change_percent", "strain_along_x_percent", "strain_along_y_percent", "the_Si–Si_bond_that_stretches_most_ang"], "rows": ["0.0 | 0.0 | 0.0 | 0.0 | 0.0 | 0.0 | 2.83", "1.0 | 3.44 | 1.5 | 0.7 | -0.2 | -0.1 | 2.859", "2.5 | 8.13 | 9.4 | 1.7 | -0.4 | -0.3 | 2.902", "5.0 | 14.8 | 35.1 | 3.5 | -0.8 | -0.6 | 2.971", "7.5 | 20.2 | 73.9 | 5.3 | -1.1 | -0.9 | 3.042", "10.0 | 24.3 | 122.8 | 7.1 | -1.5 | -1.2 | 3.118", "12.5 | 27.2 | 179.1 | 8.9 | -1.9 | -1.3 | 3.201", "15.0 | 29.0 | 240.3 | 10.7 | -2.3 | -1.5 | 3.29", "17.5 | 29.7 | 303.8 | 12.3 | -2.9 | -1.5 | 3.385", "20.0 | 29.6 | 367.3 | 13.9 | -3.6 | -1.6 | 3.487", "22.5 | 28.6 | 429.2 | 15.3 | -4.4 | -1.5 | 3.59"]}, "tests_of_stability_r2SCAN": {"columns": ["strain_percent", "lowest_phonon", "stiffness_of_the_softest_long_wave_GPa"], "rows": ["15.0 | 1.14 THz at q = (0, 0, 0.5) | 34.9"]}, "path_PBEsol_strain_percent_and_stress_GPa": "0.0 0.0; 1.0 3.4; 2.5 8.04; 5.0 14.6; 7.5 20.1; 10.0 24.3; 12.5 27.3; 15.0 29.4; 17.5 30.3; 20.0 30.2; 22.5 29.5", "path_RPBE_strain_percent_and_stress_GPa": "0.0 0.0; 1.0 3.06; 2.5 7.22; 5.0 13.2; 7.5 18.0; 10.0 21.7; 12.5 24.3; 15.0 26.0; 17.5 26.6; 20.0 26.4; 22.5 25.7", "at_the_highest_stress_r2SCAN": {"space_group": "C222 (21)", "stresses_xx_yy_zz_yz_xz_xy_GPa_tension_positive": [-0.01, -0.01, 29.7, 0.0, 0.0, 0.0], "bonds_in_the_cell_with_their_lengths_unstrained_and_here_ang": ["2 Si–Si: 2.83 to 3.39", "4 Ta–Si: 2.83 to 3.28", "4 Ta–Si: 2.72 to 3.12", "2 Si–Si: 2.83 to 3.12", "4 Ta–Si: 2.72 to 2.99", "2 Si–Si: 2.62 to 2.79", "4 Ta–Si: 2.60 to 2.70", "5 more sets", "4 Ta–Si: 2.72 to 2.68", "2 Si–Si: 2.55 to 2.51", "2 Ta–Si: 2.83 to 2.71"], "structure": {"cell_ang": [[0.0, 0.0, 5.613], [0.0, -4.073, -2.807], [6.364, 0.0, 0.0]], "atoms_ang": ["Ta 3.182 0.000 2.807", "Ta 1.113 -2.037 -1.403", "Ta 5.251 -2.037 1.403", "Si 3.182 -1.361 0.000", "Si 1.083 -3.436 1.568", "Si 5.282 -3.436 -1.568", "Si 3.182 -2.713 2.807", "Si 1.083 -0.637 1.239", "Si 5.282 -0.637 4.375"]}}, "run_times": ["r²SCAN relaxation of the crystal, in VASP (9 atoms): 604 s on 32 vCPUs (AMD EPYC).", "r²SCAN relaxations along the path, in VASP (9 atoms): 1,361 s on 32 vCPUs (AMD EPYC).", "r²SCAN single point at the peak, and a trial of moments, in VASP (9 atoms): 318 s on 32 vCPUs (AMD EPYC).", "r²SCAN phonons and stiffness of the unstrained crystal, in VASP (36 atoms): 4,470 s on 32 vCPUs (AMD EPYC).", "r²SCAN phonons and stiffness of the strained crystal, in VASP (18 atoms): 5,133 s on 32 vCPUs (Intel Xeon).", "PBEsol relaxation of the crystal, in VASP (9 atoms): 117 s on 32 vCPUs (AMD EPYC).", "PBEsol relaxations along the path, in VASP, 2 runs (9 atoms): 283 to 1,237 s each on 32 vCPUs (AMD EPYC).", "RPBE relaxation of the crystal, in VASP (9 atoms): 113 s on 32 vCPUs (Intel Xeon).", "RPBE relaxations along the path, in VASP (9 atoms): 996 s on 32 vCPUs (AMD EPYC)."]}